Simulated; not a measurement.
{"reaction": "RhH(CO)4 + Cl → Rh(CO)4 + HCl", "what": "Abstraction in the gas: Cl takes H from Rh.", "about": "One reaction of two uncharged molecules in the gas. The first is a precursor for atomic layer or chemical vapour deposition, a fragment of one or the product of its earlier exchanges, and the other a co-reactant, etchant, by-product or radical that it may meet. Such reactions run where doses overlap, and are only analogues of those on a surface. The reaction was listed by rule, so the same pair may react faster in another way, and its molecules may never have been made. Each is taken as a monomer, though some, such as BH3 and many of Al's, dimerise. Formulas show which atoms are joined, and no multiple bonds.", "method": {"program": "PySCF 2.15.1, in Gaussian basis sets with density fitting. Elements beyond Kr have scalar-relativistic core potentials, and lighter ones no relativity.", "search": "The learned potential OrbMol-v2 searched each molecule's shapes, conformers and spins. It sought the path from random guesses with the bonds half made, and by drawing the free molecules together, and followed each saddle down on both sides. Isomers of one complex are taken to interconvert freely.", "structures": "The lowest few forms of each molecule and the lowest path's saddles were relaxed in ωB97X-D3(BJ), in def2-TZVP with def2-SVP on C and H. So were that path's intermediates, and the reactants' complex and the deepest one where the potential binds them by over 34 kJ/mol, in one whole spin. That functional also gave the harmonic vibrations (by finite differences), the dipoles, the Mayer bond orders and the Hirshfeld charges, whose free atoms are spherical, spin-restricted Hartree–Fock ones.", "energies": "Single points on those structures in def2-TZVPD, with no counterpoise correction. ωB97M-V is the main method, and each molecule has the spin that is lowest in it. Open shells are unrestricted, and so is a singlet saddle, pair's complex or molecule with a partly filled d shell, where ωB97X-D3(BJ) finds that lower. Those states were tested for stability only in that functional, from which the others start. The d⁰ molecules of Cr, Ru and Os were tested too, unless a doubt says otherwise, but are taken as open shells only where all four functionals prefer that by 8 kJ/mol or more, since exact exchange favours it. Other singlet molecules are restricted and untested. r²SCAN has no exact exchange, and usually puts barriers too low. Spin–orbit coupling is left out, but for the levels of free O, OH and halogen atoms, which are from separate first-order PBE0 runs in our DFT code.", "CCSD(T)": "On restricted Hartree–Fock orbitals with a frozen core, in def2-TZVPP, plus MP2's change on going to def2-QZVPP. It isn't extrapolated to a complete basis. Transition metals' outer s and p shells, and the d shells of Ga to Br and In to I, are correlated in these valence bases with no counterpoise correction, which overbinds their saddles and complexes (by up to 26 kJ/mol, or 39%, in a few tests in MP2).", "thermal_terms": "Ideal gases at 1 bar, of rigid rotors with unscaled harmonic vibrations, each in one conformer. The entropy of modes under about 100 cm⁻¹ is damped by Grimme's formula. All the methods share these terms.", "rates": "Transition-state theory from the free reactants over each saddle, with Eckart's tunnelling. That is in series with their meeting, as hard spheres 5 Å across, and with the products' parting, by detailed balance with such a meeting (or for a single product, with its falling apart at kT/h). They're forward rates, in the limit of high pressure, with any complex in a steady state. An error of 10 kJ/mol changes one eightfold at 300 °C. The shared entropies' error can be tenfold too, and isn't in the spread."}, "known_errors": ["Against measurements on small molecules, ωB97M-V missed three of our five marks. Its reaction enthalpies are off by 7 kJ/mol on average (8%) in 27 cases with no transition metal, which passed, and by 20 (24%) in 14 with one, which missed. Its 16 rates of abstraction are off threefold on average, which passed. Its 12 other rates are off twentyfold, and their changes between like cases by 106%, which missed. The worst are its only two of transition metals: Ti(NMe2)4 with NH3 is ten million times too slow, for no known reason, and Fe(CO)4 with H2, which changes spin, 20,000 times too fast. Its 20 activation energies are off by 7 kJ/mol (42%), which missed. In that order CCSD(T), which lacks that Ti case, is off by 6%, 16%, elevenfold, eightfold and 21%. Four more cases have no calculated rate. Nearly all the rates are of silanes and germanes, and none is of Mo, W, Ru, Rh or Ir, nor of an exchange between centres, a silylation, an addition to an oxo or a transfer of O.", "In 47 random cases with a rate, most of them small, a separate search from other random starts gave one over ten times higher in 1 (2%), by 300,000 times, and over ten times lower in 2.", "DFT refines only the potential's lowest saddle for a stage, unless that fails. "], "molecules": {"RhH(CO)4": {"spin": "singlet", "reacting_bonds": ["Rh–H 1.58 Å, order 0.78"], "charges_e": ["Rh +0.16"], "dipole_D": 0.74, "symmetry_number": 3}, "Cl": {"spin": "doublet", "dipole_D": 0.0, "symmetry_number": 1}, "Rh(CO)4": {"spin": "doublet", "charges_e": ["Rh +0.12"], "dipole_D": 0.0, "symmetry_number": 4}, "HCl": {"spin": "singlet", "reacting_bonds": ["Cl–H 1.28 Å, order 0.99"], "charges_e": ["Cl -0.13"], "dipole_D": 1.26, "symmetry_number": 1}}, "reaction_enthalpy_at_298_K_kJ_mol": {"ωB97M-V": -143.1, "PW6B95-D3(BJ)": -155.9, "PBE0-D3(BJ)": -152.1, "r²SCAN-D4": -149.5, "CCSD(T)": -134.9, "range": "21.0 kJ/mol, 14% of their mean size", "signs": "agree"}, "of_which_zero_point_kJ_mol": -6.2, "reaction_entropy_at_298_K_J_mol_K": 27.5, "ωB97M-V_reaction_free_energy_at_1_bar_kJ_mol": {"100 °C": -153.3, "200 °C": -155.9, "300 °C": -158.3, "400 °C": -160.7}, "paths": [{"whole_spin": "doublet", "tries": 264, "path": "The lowest found. A lower one may exist.", "stages": [{"saddle_between": "the reactants' complex and the products' complex, by descents in DFT", "imaginary_mode_cm-1": "690i", "enthalpy_over_the_free_reactants_at_298_K_kJ_mol": {"ωB97M-V": -69.3, "PW6B95-D3(BJ)": -75.8, "PBE0-D3(BJ)": -72.9, "r²SCAN-D4": -77.4, "CCSD(T)": -56.4, "range": "21.0 kJ/mol, 30% of their mean size", "signs": "agree"}, "of_which_zero_point_kJ_mol": -6.7, "entropy_at_298_K_J_mol_K": -99.4, "parting": ["Rh–H 1.61 Å, order 0.62"], "forming": ["Cl–H 1.84 Å, order 0.24"], "other_bonds_between_the_two": ["Rh–Cl 2.81 Å, order 0.48"], "charge_on_the_first_reactants_atoms_e": 0.34, "spin_on_them": 0.7, "structure_Å": "Rh 0.00 0.00 0.00; C -0.67 -0.09 1.93; O -1.04 -0.11 3.00; C 0.43 -1.86 -0.54; O 0.69 -2.91 -0.90; C 1.85 0.62 0.46; O 2.92 0.91 0.69; C -1.82 0.15 -0.82; O -2.84 0.17 -1.32; H 0.42 0.61 -1.43; Cl 0.17 2.44 -1.39"}], "lowest_complexes_found": [{"what": "the reactants' complex", "enthalpy_over_the_free_reactants_at_298_K_kJ_mol": {"ωB97M-V": -114.5, "PW6B95-D3(BJ)": -111.8, "PBE0-D3(BJ)": -100.0, "r²SCAN-D4": -101.5, "range": "14.5 kJ/mol, 14% of their mean size", "signs": "agree"}, "entropy_at_298_K_J_mol_K": -80.4, "parting": ["Rh–H 1.56 Å, order 0.88"], "forming": ["Cl–H 2.78 Å, order 0.03"], "other_bonds_between_the_two": ["Rh–Cl 2.39 Å, order 0.78"], "charge_on_the_first_reactants_atoms_e": 0.39, "spin_on_them": 0.96}]}], "rates": {"°C": [100, 200, 300, 400], "log10_rate_constant_cm3_per_molecule_and_s": {"ωB97M-V": [-9.4, -9.3, -9.3, -9.3], "PW6B95-D3(BJ)": [-9.4, -9.3, -9.3, -9.3], "PBE0-D3(BJ)": [-9.4, -9.3, -9.3, -9.3], "r²SCAN-D4": [-9.4, -9.3, -9.3, -9.3], "CCSD(T)": [-9.4, -9.3, -9.3, -9.3], "range": [0.0, 0.0, 0.0, 0.0]}, "ωB97M-V_log10_chance_per_collision": [0.0, 0.0, 0.0, 0.0], "ωB97M-V_limited_at_300_°C_by": "the reactants' meeting, so this is only a ceiling, and the need to line up can make the real rate far lower", "ωB97M-V_tunnelling_factor_at_the_highest_saddle": [1.0, 1.0, 1.0, 1.0]}, "doubts": ["Some of these results are doubtful; see the notes after them."], "notes_on_the_results": {"doubts": ["Its highest saddle lies below the free reactants in electronic energy, where transition-state theory overstates the rate. No barrier was sought on the way into the complex before it."]}, "run_times": ["search over shapes, conformers and spins, with the learned potential OrbMol-v2, 3 runs (2 to 10 atoms): 10 to 42 s each on 4 vCPUs (AMD EPYC, Intel Xeon).", "ωB97X-D3(BJ) relaxations and vibrations, and single points in four functionals, in PySCF, 2 runs (9 to 10 atoms): 623 to 770 s each on 8 vCPUs (AMD EPYC).", "ωB97X-D3(BJ) relaxations and vibrations, and single points in four functionals, in PySCF, 2 runs (1 to 2 atoms): 4 to 8 s each on 4 vCPUs (AMD EPYC).", "search for a reaction's path, with the learned potential OrbMol-v2, 2 runs (11 atoms): 299 to 675 s each on 16 vCPUs (AMD EPYC).", "ωB97X-D3(BJ) saddle search and vibrations, and single points in four functionals, in PySCF (11 atoms): 4,181 s on 8 vCPUs (AMD EPYC).", "ωB97X-D3(BJ) relaxation of a complex, its vibrations, and single points in four functionals, in PySCF (11 atoms): 2,093 s on 8 vCPUs (AMD EPYC).", "CCSD(T) in a triple-zeta basis, and MP2 in that and a quadruple-zeta one, in PySCF, 2 runs (9 to 11 atoms): 8,027 to 14,928 s each on 32 vCPUs (AMD EPYC, Intel Xeon).", "CCSD(T) in a triple-zeta basis, and MP2 in that and a quadruple-zeta one, in PySCF (10 atoms): 1,965 s on 16 vCPUs (AMD EPYC).", "CCSD(T) in a triple-zeta basis, and MP2 in that and a quadruple-zeta one, in PySCF, 2 runs (1 to 2 atoms): 4 s each on 4 vCPUs (AMD EPYC)."]}